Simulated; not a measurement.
{"series": "Local modes of C_Si–H_i(0) across hosts", "what_changes": "the host", "about": "These values are gathered from the members' own records, and the series may have further members that aren't given here. A pair of members is compared in the methods that have both. The methods disagree on it if two put it in opposite orders, each by more than any stated margin, and it's otherwise too close to tell if one is within that margin. Signs are counted likewise. A percentage is null where the mean size is within the margin. Agreement between methods doesn't show that they're right.", "quantities": [{"quantity": "the harmonic wavenumber of the highest local vibrational mode of the defect's light atoms and their neighbours, in cm⁻¹", "methods_and_checks": ["Plane-wave PAW DFT in VASP, by finite displacements, in cells of 64 to 224 sites. Each method relaxes the defect itself, on one fixed lattice. A mode counts as local only outside the host's phonon bands, so a defect with none may still vibrate faster than one whose mode lies in a gap between them. Another method's value is for the mode that is highest in r²SCAN, though it may not be that method's own highest. It's r²SCAN's value times their ratio, which may be from a smaller cell or fewer k-points. A small v is a vacancy. For modes of H, r²SCAN passed a check against 43 measured lines, mostly stretches, in Si, Ge, III–V and II–VI compounds and oxides. Taking the anharmonic fundamental where one is given, it was 3.3% off on average and 12% at worst, and its changes between defects in one host were 15% off, with the right sign in all 61 that were over 3%. Ten of those stretches have only a harmonic value, which was 5% too high on average. With the same anharmonic shifts, HSE06 was about 4% off (mostly too high), PBEsol 6% (mostly too low) and RPBE 3%."], "members": [{"member": "3C-SiC", "note": "In r²SCAN it lies 196% above the host's phonon bands. The light atom with the largest share is H (93%), which is nearest to C at 1.10 Å.", "r²SCAN": 2857.0, "HSE06": 2942.0, "PBEsol": 2740.0, "RPBE": 2813.0}, {"member": "4H-SiC", "note": "In r²SCAN it lies 194% above the host's phonon bands. The light atom with the largest share is H (93%), which is nearest to C at 1.10 Å.", "r²SCAN": 2815.0, "HSE06": 2892.0, "PBEsol": 2670.0, "RPBE": 2743.0}, {"member": "SiGe, ordered as zinc blende (the real alloy is random)", "note": "In r²SCAN it lies 552% above the host's phonon bands. The light atom with the largest share is H (92%), which is nearest to C at 1.11 Å.", "r²SCAN": 2713.0, "HSE06": 2813.0, "PBEsol": 2619.0, "RPBE": 2686.0}, {"member": "silicon", "note": "In r²SCAN it lies 390% above the host's phonon bands. The light atom with the largest share is H (92%), which is nearest to C at 1.12 Å.", "r²SCAN": 2544.0, "HSE06": 2658.0, "PBEsol": 2462.0, "RPBE": 2517.0}], "agreement": {"margin": 10.0, "all methods": {"on_each_member's_sign": {"agree": 4, "disagree": 0}, "on_each_pair's_order": {"agree": 6, "disagree": 0}}, "HSE06 against r²SCAN": {"on_each_member's_sign": {"agree": 4, "disagree": 0}, "on_each_pair's_order": {"agree": 6, "disagree": 0}, "mean_difference": 94.0, "mean_absolute_difference_as_percent_of_the_mean_size": 3.4, "mean_absolute_difference_in_changes_between_members_as_percent_of_their_mean_size": 12.1}, "PBEsol against r²SCAN": {"on_each_member's_sign": {"agree": 4, "disagree": 0}, "on_each_pair's_order": {"agree": 6, "disagree": 0}, "mean_difference": -110.0, "mean_absolute_difference_as_percent_of_the_mean_size": 4.0, "mean_absolute_difference_in_changes_between_members_as_percent_of_their_mean_size": 20.4}, "RPBE against r²SCAN": {"on_each_member's_sign": {"agree": 4, "disagree": 0}, "on_each_pair's_order": {"agree": 6, "disagree": 0}, "mean_difference": -42.5, "mean_absolute_difference_as_percent_of_the_mean_size": 1.6, "mean_absolute_difference_in_changes_between_members_as_percent_of_their_mean_size": 14.6}}}]}